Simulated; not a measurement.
{"formula": "NaRaBO3", "space_group": "C2/m", "property": "Bader charges", "method": {"name": "r²SCAN, with Bader's analysis of the density", "program": "our DFT code", "known_error": "In our tests on over 100 crystals, our DFT code's and VASP's mean charges of an element differed by 0.01 e in the median, and by about 0.3 e at most, in perchlorates, where our DFT code's match a calculation with all the electrons."}, "notes": ["A Bader charge is not an oxidation state: in a salt it's usually smaller, and in an alloy it also counts how the atoms share the space.", "Our own script averages the atoms' charges, and gives any maximum of the density on a bond between two like atoms of a non-metal or metalloid to those atoms.", "The values leave out spin–orbit coupling.", "The remaining notes are on the crystal's structure and ground state.", "Nearly all the compounds of Ra from which the hull is built are copies of like elements' compounds, so a missing competing phase is likelier than usual.", "The gap in r²SCAN is typically 20 to 30% too narrow, by our tests."], "values": {"mean_charges_e": {"Na": 0.88, "Ra": 1.62, "B": 2.37, "O": -1.63}, "mean_basin_volumes_Å3": {"Na": 8.3, "Ra": 26.4, "B": 1.6, "O": 16.4}}, "structure": {"cell": {"a": 9.785, "b": 5.669, "c": 6.211, "beta": 97.1}, "sites": [["Na", "2a", 0, 0, 0], ["Na", "2c", 0, 0, 0.5], ["Ra", "4i", 0.3345, 0, 0.2536], ["B", "4i", 0.3313, 0, 0.7487], ["O", "4i", 0.1989, 0, 0.8077], ["O", "8j", 0.1022, 0.2888, 0.282]], "relaxed_in": "r²SCAN", "starting_structure": "a guess, made by putting other elements into another crystal's structure, with its cell estimated from like compounds, by learned potentials and a fit to DFT's volumes"}, "ground_state": {"method": "r²SCAN", "program": "our DFT code", "energy_above_hull_meV_per_atom": 0, "magnetic_order": "none"}, "run_times": {"this_property": ["Our DFT code, r²SCAN single point with Bader charges (12 atoms, 245 k-points): 37 s on 4 vCPUs (Intel Xeon)."]}}